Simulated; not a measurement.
{"subject": "Diffusion of N along the Σ11 (113)[1-10] symmetric tilt boundary of Ir (fcc)", "series": ["Solutes and the host's own atoms diffusing along the Σ11 (113)[1-10] symmetric tilt boundary of Ir (fcc), in which the moving element changes", "Diffusion of N along grain boundaries of Ir (fcc), in which the boundary changes", "Diffusion of N along the Σ11 (113)[1-10] symmetric tilt boundary of metals, in which the host changes"], "method": "Plane-wave PAW r²SCAN, at a cutoff of 570 eV, with no spin–orbit coupling, zero-point energy, tunnelling or entropy. The periodic cell has 154 sites and one defect, 9.0 Å from its images. Its size is fixed, as are the atoms at its second boundary, 12.9 Å away. The perfect crystal's cell has 108 sites, and meshes that are about as dense. A learned potential proposed the defect's forms and the hops between them, some of several atoms at once, within about 4.5 Å of the boundary. An optimiser of ours then relaxed on r²SCAN's forces the forms that might be lowest, and the forms and saddles of the lowest routes, aiming at 0.03 eV/Å, on 4 k-points and with a Gaussian smearing of 0.25 eV. Those runs had no spin. Hops in which atoms pass from site to site in a ring round the cell were left out. Each relaxed hop was traced from end to end, in steps that move no atom by more than about 1 Å, so a short one may have no points but its ends and its top. No frequencies were calculated. Each energy is a single point on 28 k-points, with a search for lower electronic states, extrapolated from a smearing of 0.15 eV. There the program solves a few k-points and interpolates to the rest, and the search's trials take a coarser mesh. The other methods are such single points on r²SCAN's deciding structures, on 28 k-points, scaled to their own volume of Ir: PBEsol (480 eV, lengths × 0.9959) and RPBE (480 eV, lengths × 1.011). Lengths, charges and moments are r²SCAN's. A route is a chain of hops that carries N on without end, at least partly along the named direction, and its migration barrier is its highest point over that defect's lowest form. Each activation energy counts from the lowest state in its own cell, so where the boundary binds the mover it can have a higher one than the crystal and still carry more. An activation energy adds the cost of forming that defect from the lowest state of N in the same cell, with the host's atoms taken from or given to the perfect crystal. N was made to travel only as an interstitial.", "known_errors": "In random cases without a gap, a second search, twice as hard and on another potential, changed the easiest direction's value by 0.03 eV on average (2% of the mean value), and by over 0.1 eV in 4 of 32, and the other direction's by 0.02 eV on average (1% of the mean value), and by over 0.1 eV in 3 of 32. In tests, mostly of metals' grain boundaries, a new search in a cell of about twice the area changed the easiest direction's value by 0.15 eV on average (8% of the mean value), and by over 0.1 eV in 7 of 12, and the other direction's by 0.13 eV on average (6% of the mean value), and by over 0.1 eV in 3 of 11. One ordered boundary or interface at 0 K isn't a real one, which is more disordered and has many routes.", "lab_check": "This sort missed its lab check, of activation energies in metals. Differences between guests in one metal were off by 0.41 eV, or 148% of their measured size. Differences between metals' self-diffusion were off by 0.50 eV, or 54% of their measured size. Most guests' measurements are of the triple product, which includes segregation, and were compared with the route's top over the guest in the perfect crystal. The median of three of our higher-energy boundaries stood for a polycrystal. Each was taken in its easiest direction, though a real polycrystal needs the harder ones too.", "clean_boundary": {"method": "r²SCAN", "crystal": "fcc", "sigma": 11, "disorientation_deg": 50.48, "energy_J_m2": 0.605, "excess_volume_A": 0.13, "work_of_separation_J_m2": 5.66, "roomiest_hole_radius_A": 2.08, "roomiest_hole_radius_in_the_bulk_A": 1.92, "repeat_in_coincidence_cells": 1, "found_by": "A search of 2,755 trials on interatomic potentials, ranked by the learned PET-MAD, varied the grains' slide, the boundary's number of atoms and its repeat, at the crystal's composition. r²SCAN relaxed the lowest candidates, and this is the lowest of those that ended soundly, or the simplest that ties with it."}, "in_the_perfect_crystal": [{"defect": "N on a site", "searched": {"PET-MAD": {"starts": 5, "forms": 1}, "r²SCAN": {"forms": 1}}, "forms": [{"form": "A", "N": {"neighbours_A": {"Ir": [1.96, 1.96, 1.96]}, "next_atom_beyond_those_A": 2.94, "Voronoi_volume_A3": 13.2, "from_the_nearest_Ir_site_A": 1.08, "Bader_charge_e": -0.76}, "over_the_lowest_form_eV": {"r²SCAN": 0.0}}], "lowest_form_over_the_lowest_state_of_N_here_eV": {"r²SCAN": 0.93, "PBEsol": 0.96, "RPBE": 0.81}}, {"defect": "N as an interstitial", "searched": {"PET-MAD": {"starts": 23, "forms": 2, "paths": 8}, "r²SCAN": {"forms": 2, "paths": 1}}, "forms": [{"form": "A", "N": {"neighbours_A": {"Ir": [1.9, 1.9, 1.9, 1.9]}, "next_atom_beyond_those_A": 3.2, "Voronoi_volume_A3": 10.3, "Bader_charge_e": -0.93}, "over_the_lowest_form_eV": {"r²SCAN": 0.0}}, {"form": "B", "N": {"neighbours_A": {"Ir": [2.04, 2.04, 2.04, 2.04, 2.04, 2.04]}, "next_atom_beyond_those_A": 3.37, "Voronoi_volume_A3": 8.5, "Bader_charge_e": -1.0}, "over_the_lowest_form_eV": {"r²SCAN": 1.35}}], "lowest_form_over_the_lowest_state_of_N_here_eV": {"r²SCAN": 0.0, "PBEsol": 0.0, "RPBE": 0.0}, "main_hops": [{"hop": 1, "between_forms": ["A", "B"], "atoms_that_move_A": [["N", 1.67]], "N_at_the_top": {"neighbours_A": {"Ir": [1.84, 1.84, 1.89]}, "next_atom_beyond_those_A": 2.37, "Voronoi_volume_A3": 9.4, "Bader_charge_e": -0.89}, "top_over_its_two_ends_eV": {"r²SCAN": [2.26, 0.91]}, "top_over_the_lowest_form_eV": {"r²SCAN": 2.26}}], "lowest_route_in_any_direction": {"hops_in_a_repeat": 2, "repeat_A": 2.72, "highest_hop": 1, "migration_barrier_eV": {"r²SCAN": 2.26, "PBEsol": 2.1, "RPBE": 2.01}}}], "at_the_boundary": [{"defect": "N on a site", "searched": {"PET-MAD": {"starts": 20, "forms": 8}, "r²SCAN": {"forms": 3}}, "forms": [{"form": "A", "N": {"height_A": 1.03, "neighbours_A": {"Ir": [1.94, 2.05, 2.05, 2.32]}, "next_atom_beyond_those_A": 2.97, "Voronoi_volume_A3": 13.3, "from_the_nearest_Ir_site_A": 1.05, "Bader_charge_e": -0.81}, "over_the_lowest_form_eV": {"r²SCAN": 0.0}}], "lowest_form_over_the_lowest_state_of_N_here_eV": {"r²SCAN": 0.8, "PBEsol": 0.9, "RPBE": 0.69}}, {"defect": "N as an interstitial", "searched": {"PET-MAD": {"starts": 62, "forms": 15, "paths": 145}, "r²SCAN": {"forms": 7, "paths": 6}}, "forms": [{"form": "A", "N": {"height_A": 0.0, "neighbours_A": {"Ir": [1.95, 2.03, 2.03, 2.03, 2.03]}, "next_atom_beyond_those_A": 3.17, "Voronoi_volume_A3": 10.0, "Bader_charge_e": -0.99}, "over_the_lowest_form_eV": {"r²SCAN": 0.0}}, {"form": "B", "N": {"height_A": 1.4, "neighbours_A": {"Ir": [1.91, 1.91, 1.93, 1.93]}, "next_atom_beyond_those_A": 3.15, "Voronoi_volume_A3": 10.7, "Bader_charge_e": -0.92}, "over_the_lowest_form_eV": {"r²SCAN": 0.04}}, {"form": "C", "N": {"height_A": 0.93, "neighbours_A": {"Ir": [1.9, 1.91, 1.92, 1.94]}, "next_atom_beyond_those_A": 2.83, "Voronoi_volume_A3": 10.3, "Bader_charge_e": -0.92}, "over_the_lowest_form_eV": {"r²SCAN": 0.15}}, {"form": "D", "N": {"height_A": 0.0, "neighbours_A": {"Ir": [1.81, 1.82, 1.82]}, "next_atom_beyond_those_A": 2.96, "Voronoi_volume_A3": 11.4, "Bader_charge_e": -0.81}, "over_the_lowest_form_eV": {"r²SCAN": 0.59}}, {"form": "E", "N": {"height_A": 0.84, "neighbours_A": {"Ir": [1.91, 2.04, 2.04, 2.04, 2.04]}, "next_atom_beyond_those_A": 2.94, "Voronoi_volume_A3": 9.5, "Bader_charge_e": -0.95}, "over_the_lowest_form_eV": {"r²SCAN": 0.65}}, {"form": "F", "N": {"height_A": 0.0, "neighbours_A": {"Ir": [1.89, 1.89, 1.9, 1.9]}, "next_atom_beyond_those_A": 2.79, "Voronoi_volume_A3": 9.7, "Bader_charge_e": -0.9}, "over_the_lowest_form_eV": {"r²SCAN": 0.75}}, {"form": "G", "N": {"height_A": 0.0, "neighbours_A": {"Ir": [2.09, 2.09, 2.1, 2.1, 2.14, 2.16]}, "next_atom_beyond_those_A": 2.76, "Voronoi_volume_A3": 9.1, "Bader_charge_e": -0.94}, "over_the_lowest_form_eV": {"r²SCAN": 1.18}}], "lowest_form_over_the_lowest_state_of_N_here_eV": {"r²SCAN": 0.0, "PBEsol": 0.0, "RPBE": 0.0}, "main_hops": [{"hop": 1, "between_forms": ["G", "D"], "atoms_that_move_A": [["N", 1.35]], "N_at_the_top": {"height_A": 0.01, "neighbours_A": {"Ir": [1.96, 1.98, 1.98, 2.17]}, "next_atom_beyond_those_A": 2.42, "Voronoi_volume_A3": 9.4, "Bader_charge_e": -0.91}, "top_over_its_two_ends_eV": {"r²SCAN": [0.07, 0.66]}, "top_over_the_lowest_form_eV": {"r²SCAN": 1.25}}, {"hop": 2, "between_forms": ["E", "C"], "atoms_that_move_A": [["N", 1.45]], "N_at_the_top": {"height_A": 0.76, "neighbours_A": {"Ir": [1.86, 1.87, 1.87]}, "next_atom_beyond_those_A": 2.51, "Voronoi_volume_A3": 10.3, "Bader_charge_e": -0.88}, "top_over_its_two_ends_eV": {"r²SCAN": [0.61, 1.11]}, "top_over_the_lowest_form_eV": {"r²SCAN": 1.26}}, {"hop": 3, "between_forms": ["G", "E"], "atoms_that_move_A": [["N", 0.98]], "N_at_the_top": {"height_A": 0.4, "neighbours_A": {"Ir": [1.96, 2.01, 2.07, 2.21, 2.25, 2.31]}, "next_atom_beyond_those_A": 2.61, "Voronoi_volume_A3": 9.4, "Bader_charge_e": -0.93}, "top_over_its_two_ends_eV": {"r²SCAN": [0.19, 0.72]}, "top_over_the_lowest_form_eV": {"r²SCAN": 1.37}}, {"hop": 4, "between_forms": ["A", "G"], "atoms_that_move_A": [["N", 1.3]], "N_at_the_top": {"height_A": 0.0, "neighbours_A": {"Ir": [2.0, 2.0, 2.0, 2.0]}, "next_atom_beyond_those_A": 2.51, "Voronoi_volume_A3": 9.4, "Bader_charge_e": -0.93}, "top_over_its_two_ends_eV": {"r²SCAN": [1.52, 0.35]}, "top_over_the_lowest_form_eV": {"r²SCAN": 1.52}}, {"hop": 5, "between_forms": ["F", "A"], "atoms_that_move_A": [["N", 1.5]], "N_at_the_top": {"height_A": 0.0, "neighbours_A": {"Ir": [1.83, 1.86, 1.86]}, "next_atom_beyond_those_A": 2.36, "Voronoi_volume_A3": 10.0, "Bader_charge_e": -0.88}, "top_over_its_two_ends_eV": {"r²SCAN": [0.8, 1.54]}, "top_over_the_lowest_form_eV": {"r²SCAN": 1.54}}], "lowest_route_along_[1-10]": {"hops_in_a_repeat": 2, "repeat_A": {"[1-10]": 2.72, "[33-2]": 0.0}, "highest_hop": 1, "migration_barrier_eV": {"r²SCAN": 1.25, "PBEsol": 1.04, "RPBE": 1.05}}, "lowest_route_along_[33-2]": {"hops_in_a_repeat": 5, "repeat_A": {"[1-10]": 1.36, "[33-2]": 4.51}, "highest_hop": 5, "migration_barrier_eV": {"r²SCAN": 1.54, "PBEsol": 1.54, "RPBE": 1.32}}}], "result": {"in the perfect crystal": {"carried_in_r²SCAN_by": "N as an interstitial", "activation_energy_eV": {"r²SCAN": 2.26, "PBEsol": 2.1, "RPBE": 2.01}}, "along [1-10]": {"carried_in_r²SCAN_by": "N as an interstitial", "activation_energy_eV": {"r²SCAN": 1.25, "PBEsol": 1.04, "RPBE": 1.05}}, "along [33-2]": {"carried_in_r²SCAN_by": "N as an interstitial", "activation_energy_eV": {"r²SCAN": 1.54, "PBEsol": 1.54, "RPBE": 1.32}}, "segregation_energy_eV_negative_if_bound": {"r²SCAN": -0.5, "PBEsol": -0.61, "RPBE": -0.43}, "easiest_top_over_the_lowest_state_in_the_perfect_crystal_eV": {"r²SCAN": 0.75, "PBEsol": 0.43, "RPBE": 0.61}, "easiest_direction_less_the_perfect_crystal_eV": {"r²SCAN": -1.01, "PBEsol": -1.07, "RPBE": -0.96}, "agreement": "The methods agree on the sign. In r²SCAN, PBEsol and RPBE the activation energy is lower along the boundary. They span 0.11 eV, or 10% of the largest.", "with_the_segregation_energy_counted": {"about": "That difference plus the segregation energy is the change in the activation energy of the flux of N, while it's dilute and in equilibrium with the perfect crystal. A strongly bound one soon fills its sites, and then gains less.", "easiest_direction_less_the_perfect_crystal_eV": {"r²SCAN": -1.51, "PBEsol": -1.68, "RPBE": -1.39}, "agreement": "The methods agree on the sign. In r²SCAN, PBEsol and RPBE that flux has a lower activation energy along the boundary. They span 0.29 eV, or 17% of the largest."}, "log10_rates": {"about": "The common logarithm of (kT/h) exp(−E/kT), per second, with that activation energy as E. The prefactor is assumed, and entropies and correlation are left out, so it may be off by a few powers of ten.", "at_100_C": {"easiest direction": {"r²SCAN": -4.0, "PBEsol": -1.2, "RPBE": -1.3, "spread": 2.8}, "perfect crystal": {"r²SCAN": -17.6, "PBEsol": -15.5, "RPBE": -14.3, "spread": 3.3}}, "at_400_C": {"easiest direction": {"r²SCAN": 3.8, "PBEsol": 5.4, "RPBE": 5.3, "spread": 1.6}, "perfect crystal": {"r²SCAN": -3.8, "PBEsol": -2.6, "RPBE": -1.9, "spread": 1.9}}}}, "structures": {"of": "N as an interstitial, at the boundary, relaxed in r²SCAN", "cell_A": [[9.5158, -4.5086, 0.0], [0.0, 9.0173, 0.0], [0.0, 0.0, 25.7641]], "boundary_at_z_A": 12.88, "symbols": "Ir Ir Ir Ir Ir Ir Ir Ir Ir Ir Ir Ir Ir Ir Ir Ir Ir Ir Ir Ir Ir Ir Ir Ir Ir Ir Ir Ir Ir Ir Ir Ir Ir Ir Ir Ir Ir Ir Ir Ir Ir Ir Ir Ir Ir Ir Ir Ir Ir Ir Ir Ir Ir Ir Ir Ir Ir Ir Ir Ir Ir Ir Ir Ir Ir Ir Ir Ir Ir Ir Ir Ir Ir Ir Ir Ir Ir Ir Ir Ir Ir Ir Ir Ir Ir Ir Ir Ir Ir Ir Ir Ir Ir Ir Ir Ir Ir Ir Ir Ir Ir Ir Ir Ir Ir Ir Ir Ir Ir Ir Ir Ir Ir Ir Ir Ir Ir Ir Ir Ir Ir Ir Ir Ir Ir Ir Ir Ir Ir Ir Ir Ir Ir Ir Ir Ir Ir Ir Ir Ir Ir Ir Ir Ir Ir Ir Ir Ir Ir Ir Ir Ir Ir Ir N", "lowest_form_A": [[0.68, 2.23, 0.0], [2.04, 0.2, 1.29], [2.04, 0.2, 24.47], [2.04, 6.74, 0.0], [3.4, 4.71, 1.29], [3.4, 4.71, 24.47], [3.4, 2.23, 0.0], [4.76, 0.2, 1.29], [4.76, 0.2, 24.47], [4.76, 6.74, 0.0], [6.12, 4.71, 1.29], [6.12, 4.71, 24.47], [6.12, 2.23, 0.0], [7.48, 0.2, 1.29], [7.48, 0.2, 24.47], [7.48, 6.74, 0.0], [8.84, 4.71, 1.29], [8.84, 4.71, 24.47], [8.84, 2.23, 0.0], [10.2, 0.2, 1.29], [10.2, 0.2, 24.47], [2.04, 2.67, 2.34], [0.68, 0.62, 3.55], [3.4, 3.07, 4.69], [2.04, 1.03, 5.86], [2.03, 3.49, 7.01], [0.68, 1.44, 8.17], [3.4, 3.88, 9.3], [2.04, 1.84, 10.52], [1.94, 4.36, 11.56], [3.4, 1.91, 12.88], [1.94, 4.36, 14.2], [2.04, 1.84, 15.24], [3.4, 3.88, 16.46], [0.68, 1.44, 17.59], [2.04, 3.48, 18.75], [2.04, 1.03, 19.91], [3.4, 3.07, 21.07], [0.68, 0.62, 22.21], [2.04, 2.67, 23.42], [3.4, 7.18, 2.34], [2.04, 5.13, 3.55], [4.76, 7.58, 4.69], [3.4, 5.54, 5.86], [3.4, 8.0, 7.01], [2.04, 5.95, 8.18], [4.76, 8.4, 9.31], [3.4, 6.34, 10.5], [3.4, 8.76, 11.56], [4.77, 6.81, 12.88], [3.4, 8.75, 14.21], [3.4, 6.34, 15.26], [4.76, 8.4, 16.45], [2.04, 5.95, 17.59], [3.4, 8.0, 18.76], [3.4, 5.54, 19.91], [4.76, 7.58, 21.08], [2.04, 5.13, 22.21], [3.4, 7.18, 23.42], [4.76, 2.67, 2.34], [3.4, 0.62, 3.55], [6.12, 3.07, 4.69], [4.76, 1.03, 5.86], [4.76, 3.49, 7.01], [3.4, 1.44, 8.18], [6.12, 3.89, 9.31], [4.76, 1.84, 10.52], [4.85, 4.36, 11.56], [6.13, 2.25, 12.88], [4.86, 4.36, 14.2], [4.76, 1.84, 15.24], [6.12, 3.89, 16.46], [3.4, 1.44, 17.58], [4.76, 3.49, 18.75], [4.76, 1.03, 19.91], [6.12, 3.07, 21.08], [3.4, 0.62, 22.21], [4.76, 2.67, 23.42], [6.12, 7.18, 2.34], [4.76, 5.13, 3.55], [7.47, 7.58, 4.68], [6.12, 5.54, 5.86], [6.12, 8.0, 7.0], [4.76, 5.95, 8.18], [7.48, 8.4, 9.31], [6.14, 6.38, 10.51], [6.12, 8.82, 11.58], [7.48, 6.79, 12.88], [6.13, 8.82, 14.18], [6.14, 6.37, 15.25], [7.48, 8.4, 16.45], [4.76, 5.95, 17.59], [6.12, 8.0, 18.76], [6.12, 5.54, 19.91], [7.48, 7.58, 21.08], [4.76, 5.13, 22.21], [6.12, 7.18, 23.42], [7.48, 2.67, 2.34], [6.12, 0.62, 3.55], [8.84, 3.07, 4.68], [7.48, 1.03, 5.85], [7.48, 3.49, 7.0], [6.12, 1.44, 8.17], [8.84, 3.9, 9.31], [7.47, 1.85, 10.53], [7.48, 4.32, 11.58], [8.84, 2.29, 12.88], [7.49, 4.32, 14.18], [7.47, 1.85, 15.24], [8.84, 3.9, 16.45], [6.12, 1.44, 17.59], [7.49, 3.49, 18.77], [7.48, 1.03, 19.91], [8.84, 3.07, 21.08], [6.12, 0.62, 22.21], [7.48, 2.67, 23.43], [8.84, 7.18, 2.34], [7.48, 5.13, 3.55], [10.2, 7.58, 4.69], [8.84, 5.54, 5.86], [8.83, 8.0, 7.0], [7.48, 5.95, 8.17], [10.19, 8.4, 9.31], [8.84, 6.36, 10.53], [8.83, 8.82, 11.58], [10.19, 6.75, 12.88], [8.83, 8.82, 14.18], [8.85, 6.35, 15.24], [10.19, 8.4, 16.46], [7.48, 5.95, 17.59], [8.83, 8.0, 18.77], [8.84, 5.54, 19.91], [10.2, 7.58, 21.08], [7.48, 5.13, 22.21], [8.84, 7.18, 23.43], [10.2, 2.67, 2.34], [8.83, 0.62, 3.55], [11.56, 3.07, 4.69], [10.2, 1.03, 5.86], [10.19, 3.49, 7.0], [8.84, 1.44, 8.17], [11.55, 3.89, 9.31], [10.17, 1.87, 10.51], [10.19, 4.31, 11.58], [11.54, 2.3, 12.88], [10.19, 4.31, 14.18], [10.18, 1.86, 15.25], [11.55, 3.89, 16.45], [8.84, 1.44, 17.59], [10.2, 3.49, 18.76], [10.2, 1.03, 19.91], [11.56, 3.07, 21.08], [8.84, 0.62, 22.21], [10.2, 2.67, 23.42], [3.4, 3.86, 12.88]], "top_of_the_easiest_route_A": [[0.68, 2.23, 0.0], [2.04, 0.2, 1.29], [2.04, 0.2, 24.47], [2.04, 6.74, 0.0], [3.4, 4.71, 1.29], [3.4, 4.71, 24.47], [3.4, 2.23, 0.0], [4.76, 0.2, 1.29], [4.76, 0.2, 24.47], [4.76, 6.74, 0.0], [6.12, 4.71, 1.29], [6.12, 4.71, 24.47], [6.12, 2.23, 0.0], [7.48, 0.2, 1.29], [7.48, 0.2, 24.47], [7.48, 6.74, 0.0], [8.84, 4.71, 1.29], [8.84, 4.71, 24.47], [8.84, 2.23, 0.0], [10.2, 0.2, 1.29], [10.2, 0.2, 24.47], [2.04, 2.67, 2.34], [0.68, 0.62, 3.55], [3.4, 3.08, 4.69], [2.04, 1.03, 5.85], [2.04, 3.49, 7.0], [0.67, 1.44, 8.16], [3.41, 3.9, 9.31], [2.02, 1.88, 10.42], [2.03, 4.34, 11.57], [3.46, 2.45, 12.88], [2.04, 4.34, 14.19], [2.03, 1.88, 15.35], [3.41, 3.9, 16.45], [0.68, 1.44, 17.6], [2.04, 3.49, 18.76], [2.04, 1.03, 19.92], [3.4, 3.07, 21.08], [0.68, 0.62, 22.21], [2.04, 2.67, 23.43], [3.4, 7.18, 2.34], [2.04, 5.13, 3.55], [4.76, 7.58, 4.68], [3.4, 5.54, 5.86], [3.4, 8.0, 7.0], [2.04, 5.95, 8.17], [4.76, 8.4, 9.31], [3.4, 6.35, 10.51], [3.38, 8.78, 11.55], [4.78, 6.76, 12.88], [3.39, 8.78, 14.22], [3.41, 6.34, 15.25], [4.76, 8.4, 16.46], [2.04, 5.95, 17.6], [3.4, 7.99, 18.76], [3.4, 5.54, 19.91], [4.76, 7.58, 21.08], [2.04, 5.13, 22.21], [3.4, 7.18, 23.42], [4.76, 2.67, 2.34], [3.4, 0.62, 3.55], [6.11, 3.07, 4.68], [4.76, 1.03, 5.85], [4.76, 3.49, 7.0], [3.4, 1.44, 8.16], [6.12, 3.9, 9.31], [4.77, 1.85, 10.51], [4.77, 4.34, 11.58], [6.12, 2.28, 12.88], [4.78, 4.33, 14.19], [4.78, 1.85, 15.26], [6.12, 3.9, 16.45], [3.41, 1.44, 17.6], [4.76, 3.49, 18.76], [4.76, 1.03, 19.91], [6.12, 3.07, 21.08], [3.4, 0.62, 22.21], [4.76, 2.67, 23.43], [6.12, 7.18, 2.34], [4.76, 5.13, 3.55], [7.48, 7.58, 4.68], [6.12, 5.54, 5.85], [6.12, 8.0, 7.0], [4.76, 5.95, 8.17], [7.48, 8.41, 9.32], [6.12, 6.37, 10.53], [6.11, 8.82, 11.59], [7.5, 6.78, 12.88], [6.12, 8.82, 14.18], [6.13, 6.37, 15.24], [7.48, 8.41, 16.45], [4.76, 5.95, 17.59], [6.13, 8.0, 18.77], [6.12, 5.54, 19.91], [7.48, 7.58, 21.08], [4.76, 5.13, 22.21], [6.12, 7.18, 23.43], [7.48, 2.67, 2.34], [6.12, 0.62, 3.55], [8.83, 3.07, 4.68], [7.48, 1.03, 5.86], [7.47, 3.49, 7.0], [6.12, 1.44, 8.17], [8.83, 3.89, 9.3], [7.48, 1.84, 10.54], [7.48, 4.32, 11.58], [8.82, 2.27, 12.88], [7.48, 4.31, 14.18], [7.48, 1.84, 15.23], [8.83, 3.89, 16.46], [6.12, 1.44, 17.59], [7.48, 3.49, 18.76], [7.48, 1.03, 19.91], [8.84, 3.07, 21.08], [6.12, 0.62, 22.22], [7.48, 2.67, 23.43], [8.84, 7.18, 2.34], [7.47, 5.13, 3.55], [10.19, 7.58, 4.69], [8.84, 5.54, 5.85], [8.83, 8.0, 7.0], [7.47, 5.95, 8.17], [10.19, 8.41, 9.31], [8.82, 6.35, 10.51], [8.84, 8.8, 11.59], [10.23, 6.72, 12.88], [8.85, 8.8, 14.17], [8.82, 6.35, 15.26], [10.19, 8.41, 16.45], [7.48, 5.95, 17.59], [8.84, 8.0, 18.76], [8.84, 5.54, 19.91], [10.2, 7.58, 21.08], [7.48, 5.13, 22.22], [8.84, 7.18, 23.42], [10.2, 2.67, 2.34], [8.84, 0.62, 3.55], [11.55, 3.07, 4.68], [10.2, 1.03, 5.86], [10.19, 3.48, 7.0], [8.83, 1.44, 8.17], [11.55, 3.88, 9.28], [10.18, 1.84, 10.52], [10.14, 4.27, 11.54], [11.55, 2.24, 12.88], [10.16, 4.28, 14.21], [10.19, 1.83, 15.24], [11.55, 3.88, 16.49], [8.83, 1.44, 17.59], [10.19, 3.48, 18.77], [10.2, 1.03, 19.91], [11.56, 3.07, 21.08], [8.84, 0.62, 22.21], [10.2, 2.67, 23.43], [2.37, 0.82, 12.89]]}, "run_times": ["search for forms and paths on the learned potential PET-MAD, 11 runs (108 to 155 atoms): 3 to 517 s each on 8 vCPUs (AMD EPYC, Intel Xeon).", "search for forms and paths on the learned potential PET-MAD (155 atoms): 1,423 s on 16 vCPUs (AMD EPYC).", "r²SCAN relaxations of forms, paths and saddles in the DFT code, 16 runs (154 to 155 atoms): 235 to 2,077 s each on 16 vCPUs (AMD EPYC, Intel Xeon).", "r²SCAN single point, with a search for lower electronic states, in the DFT code (154 atoms): 2,129 s on 16 vCPUs (Intel Xeon 6975P-C).", "PBEsol stresses of the perfect crystal, for its lattice, in the DFT code (1 atoms): 5 s on 16 vCPUs (AMD EPYC).", "PBEsol single point, with a search for lower electronic states, in the DFT code (154 atoms): 781 s on 16 vCPUs (AMD EPYC).", "RPBE stresses of the perfect crystal, for its lattice, in the DFT code (1 atoms): 5 s on 16 vCPUs (AMD EPYC).", "RPBE single point, with a search for lower electronic states, in the DFT code (154 atoms): 1,192 s on 16 vCPUs (Intel Xeon).", "r²SCAN single point, with a search for lower electronic states, in the DFT code, 16 runs (108 to 155 atoms): 39 to 94 s each on one H100.", "PBEsol single point, with a search for lower electronic states, in the DFT code, 9 runs (108 to 155 atoms): 26 to 34 s each on one H100.", "RPBE single point, with a search for lower electronic states, in the DFT code, 9 runs (108 to 155 atoms): 23 to 42 s each on one H100.", "r²SCAN single point, with a search for lower electronic states, in the DFT code, 2 runs (108 to 154 atoms): 49 to 67 s each on one H200.", "r²SCAN relaxations of forms, paths and saddles in the DFT code, 4 runs (108 to 109 atoms): 293 to 2,140 s each on 8 vCPUs (AMD EPYC, Intel Xeon).", "PBEsol single point, with a search for lower electronic states, in the DFT code (108 atoms): 20 s on one H200.", "RPBE single point, with a search for lower electronic states, in the DFT code (108 atoms): 27 s on one H200."]}